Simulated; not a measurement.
{"material": "Fm-3m GeTe(110) on P2₁2₁2₁ BaSiO₃(001)", "family": "junctions of semiconductors and insulators", "design": {"substrate": "BaSiO3", "film": "GeTe Fm-3m", "fit": 1}, "method": "One abrupt interface between two stoichiometric slabs in vacuum, at 0 K, with the film strained to the substrate. Indices are on the axes of each space group's standard setting. Each crystal was relaxed beforehand in r²SCAN+rVV10 in VASP. The learned potential PET-MAD ranked its faces and endings, and with D3 chose the arrangement, and but for magnetic metals and some other magnets set the film's thinning and inner displacements and each slab's far face, which DFT holds as they are. r²SCAN+rVV10 in our DFT code (PAW, 480 eV, dipole correction) relaxed up to 6 Å on each side of the interface, and the same atoms of each slab alone, for up to three pairs of endings. The values are those of the pair with the highest work of separation less the cost of its two cuts, which is the potential's less what the bare slabs gain in DFT. Band edges are those of the unstrained bulk crystals in HSE06, plus any spin–orbit shift from r²SCAN in VASP, lined up by the atoms' potentials in each slab's middle, and followed to the interface along any field there.", "check_against_measurements": {"summary": "The valence offsets were compared with published measurements on 103 pairs, whatever face was measured, and the conduction offsets on 40, many of them derived from measured gaps. They were 0.91 and 0.93 eV off (root mean square). Half of the valence offsets were within 0.38 eV, but 19 missed by over 1 eV, and the worst by 3.9 eV. Sorted afterwards, those with a face that is said to be made neutral by a partly filled plane, or with a warning of a field, did no better than predicting no change, and those with a gap of over 6 eV were about 1.2 eV off. The work and the dipole are unchecked. About a fifth of the library was added after this comparison: most of its magnets, ordered alloys and semimetals, every crystal of over 24 atoms, and those with Pr, Nd or a noble gas.", "properties": {"valence offset": {"bar": "missed, with a mean error in a change of 0.92 eV, against a bar of 0.35 and 1.76 for predicting no change", "least_change_taken_as_resolved": "0.95 eV"}, "conduction offset": {"bar": "missed, with a mean error in a change of 0.70 eV, against a bar of 0.35 and 1.42 for predicting no change", "least_change_taken_as_resolved": "0.95 eV"}}}, "known_limit": "Our DFT code often warns that a k-mesh, which is shifted off Γ, lacks the crystal's symmetry. For 107 bulk crystals with that warning, the HSE06 gaps were within 0.1 eV of VASP's. Its effect on the slabs is untested.", "warnings": ["Spin–orbit coupling may close or invert GeTe's gap, which these edges don't allow for, so they may be out by a few tenths of an eV.", "Nothing tests how far the two crystals would react in time, or whether this interface could be grown. Other faces, endings or oxygen contents can give very different values."], "substrate": {"formula": "BaSiO3", "space_group": "P2_12_12_1", "lattice_lengths_A": [4.569, 5.577, 12.419], "face": "(001)", "cells_in_the_ending": 1, "outer_planes_before_relaxing": "O, Ba at 0.3 Å, SiO at 1.0 Å, O at 1.5 Å", "on_the_relaxed_bare_face": "each element's outermost atom lies at a depth of 0.0 Å for O, 0.3 Å for Ba and 1.1 Å for Si", "hse06_gap_eV": 6.46, "r2scan_rvv10_gap_without_spin_orbit_coupling_eV": 5.34, "spin_orbit_coupling_included": true, "bare_ionisation_energy_eV": 6.37, "bare_electron_affinity_eV": -0.09}, "film": {"formula": "GeTe", "space_group": "Fm-3m", "lattice_lengths_A": [5.945, 5.945, 5.945], "face": "(110)", "cells_in_the_ending": 1, "outer_planes_before_relaxing": "GeTe, GeTe at 2.1 Å", "on_the_relaxed_bare_face": "each element's outermost atom lies at a depth of 0.0 Å for Te and 0.3 Å for Ge", "note": "The lattice lengths are the unstrained crystal's, and the bare levels the strained film's.", "hse06_gap_eV": 0.28, "r2scan_rvv10_gap_without_spin_orbit_coupling_eV": 0.12, "spin_orbit_coupling_included": true, "bare_ionisation_energy_eV": 4.54, "bare_electron_affinity_eV": 4.26}, "fit": "4 cells of GeTe(110) on 4 of BaSiO₃(001), with [1-1-2] along [110], in 101.9 Å² and 208 atoms; the film is strained by +3.5% and −1.5% in the plane and −1.7% along its normal", "values": {"valence_offset_eV": 3.7, "conduction_offset_eV": -2.48, "work_of_separation_J_per_m2": 0.44, "shortest_distance_across_A": 1.95, "interface_dipole_eV": 1.87, "alignment": "straddling (type I), with the lower conduction edge in GeTe and the higher valence edge in GeTe"}, "standard_errors": {}, "definitions": {"valence_offset_eV": "The film's valence edge less the substrate's.", "conduction_offset_eV": "The film's conduction edge less the substrate's.", "work_of_separation_J_per_m2": "The energy to part the interface into two relaxed slabs, with the film still strained.", "shortest_distance_across_A": "The shortest distance between an atom of the substrate and one of the film.", "interface_dipole_eV": "How far joining raises the film's levels against the substrate's, from where a common vacuum level puts them."}, "search": ["the learned potential PET-MAD, with D3's dispersion, relaxed 32 placings, and has a work of separation of 0.49 J/m² for this one", "BaSiO₃ ends, before relaxing and in one cell of its face, in O, Ba at 0.3 Å, SiO at 1.0 Å, O at 1.5 Å", "GeTe ends, before relaxing and in one cell of its face, in GeTe, GeTe at 2.1 Å"], "other_endings": [], "bonding": "shortest distance across 1.95 Å (Ge–O, the film's atom first); contacts within 1.17 times their covalent radii and 0.7 Å of both atoms' shortest: Ge–O 2.0 per nm² at 1.95–1.98 Å, Ge–Ba 2.0 per nm² at 3.39–3.50 Å, Te–Ba 5.9 per nm² at 3.51–3.87 Å", "structure": {"cell_A": [[4.569, 5.577, 0.0], [-9.139, 11.153, 0.0], [0.0, 0.0, 53.76]], "symbols": "O Ba O Si O O Si O Ba O O Ba O Si O O Si O Ba O O Ba O Si O O Si O Ba O O Ba O Si O O Si O Ba O O Ba O Si O O Si O Ba O O Ba O Si O O Si O Ba O O Ba O Si O O Si O Ba O O Ba O Si O O Si O Ba O O Ba O Si O O Si O Ba O O Ba O Si O O Si O Ba O O Ba O Si O O Si O Ba O O Ba O Si O O Si O Ba O Ge Te Ge Te Ge Te Ge Te Ge Te Ge Te Ge Te Ge Te Ge Te Ge Te Ge Te Ge Te Ge Te Ge Te Ge Te Ge Te Ge Te Ge Te Ge Te Ge Te Ge Te Ge Te Ge Te Ge Te Ge Te Ge Te Ge Te Ge Te Ge Te Ge Te Ge Te Ge Te Ge Te Ge Te Ge Te Ge Te Ge Te Ge Te Ge Te Ge Te Ge Te Ge Te Ge Te Ge Te", "substrate_atoms": 120, "positions_from_the_learned_potential_A": [[-1.1, 7.85, 6.97], [-3.31, 9.37, 7.26], [-1.1, 10.73, 7.76], [-0.8, 6.7, 8.03], [-3.73, 6.75, 8.41], [-1.44, 7.09, 9.54], [-3.07, 7.23, 9.86], [-3.36, 8.8, 10.05], [-1.02, 10.11, 10.71], [-3.41, 6.24, 11.06], [-1.16, 9.01, 13.09], [-3.52, 7.33, 13.42], [-1.17, 6.02, 14.01], [-1.47, 10.05, 14.27], [-3.09, 9.93, 14.64], [-0.81, 9.58, 15.73], [-3.76, 9.47, 16.1], [-3.46, 7.92, 16.36], [-1.23, 6.61, 16.95], [-3.44, 10.51, 17.27], [-1.03, 7.65, 19.34], [-3.3, 9.37, 19.59], [-1.11, 10.74, 20.13], [-0.8, 6.55, 20.48], [-3.7, 6.78, 20.68], [-1.46, 6.98, 21.94], [-3.1, 7.16, 22.21], [-3.33, 8.73, 22.41], [-1.15, 10.17, 23.12], [-3.52, 6.05, 23.25], [-5.67, 7.85, 6.97], [-3.31, 14.95, 7.26], [-5.67, 10.73, 7.76], [-5.37, 6.7, 8.03], [-3.73, 12.33, 8.41], [-1.44, 12.67, 9.54], [-3.07, 12.81, 9.86], [-3.36, 14.38, 10.05], [-5.59, 10.11, 10.71], [-3.41, 11.82, 11.06], [-5.73, 9.01, 13.09], [-3.52, 12.91, 13.42], [-1.17, 11.6, 14.01], [-6.04, 10.05, 14.27], [-7.66, 9.93, 14.64], [-5.38, 9.58, 15.73], [-3.76, 15.05, 16.1], [-3.46, 13.49, 16.36], [-1.23, 12.19, 16.95], [-8.01, 10.51, 17.27], [-5.67, 7.78, 19.25], [-3.25, 15.02, 19.64], [-5.6, 10.71, 20.42], [-5.34, 6.71, 20.4], [-3.74, 12.54, 20.76], [-1.41, 12.77, 21.85], [-3.03, 12.88, 22.25], [-3.29, 14.44, 22.53], [-5.42, 10.05, 23.13], [-3.36, 11.72, 23.28], [-5.67, 13.42, 6.97], [1.26, 3.79, 7.26], [3.47, 5.15, 7.76], [-5.37, 12.28, 8.03], [0.84, 1.17, 8.41], [-6.01, 12.67, 9.54], [-7.64, 12.81, 9.86], [1.21, 3.23, 10.05], [3.54, 4.53, 10.71], [-7.98, 11.82, 11.06], [-5.73, 14.58, 13.09], [1.05, 1.76, 13.42], [-5.74, 11.6, 14.01], [3.1, 4.47, 14.27], [1.48, 4.36, 14.64], [-5.38, 15.16, 15.73], [0.81, 3.89, 16.1], [1.11, 2.34, 16.36], [-5.8, 12.19, 16.95], [1.13, 4.94, 17.27], [-5.85, 13.22, 19.33], [1.23, 3.78, 19.65], [3.48, 5.0, 20.46], [-5.36, 12.29, 20.54], [0.8, 0.99, 21.3], [-5.97, 12.82, 22.01], [-7.54, 12.88, 22.53], [1.19, 3.26, 22.69], [-5.48, 15.59, 23.2], [-7.59, 11.96, 23.89], [-1.1, 2.27, 6.97], [1.26, 9.37, 7.26], [-1.1, 5.15, 7.76], [-0.8, 1.13, 8.03], [0.84, 6.75, 8.41], [3.13, 7.09, 9.54], [1.5, 7.23, 9.86], [1.21, 8.8, 10.05], [-1.02, 4.53, 10.71], [1.16, 6.24, 11.06], [-1.16, 3.43, 13.09], [1.05, 7.33, 13.42], [3.4, 6.02, 14.01], [-1.47, 4.47, 14.27], [-3.09, 4.36, 14.64], [-0.81, 4.01, 15.73], [0.81, 9.47, 16.1], [1.11, 7.92, 16.36], [3.34, 6.61, 16.95], [-3.44, 4.94, 17.27], [-0.96, 1.99, 19.5], [1.18, 9.35, 19.6], [-1.15, 5.02, 20.19], [-0.77, 0.98, 20.71], [0.83, 6.56, 20.89], [3.02, 7.03, 22.12], [1.38, 7.17, 22.33], [1.04, 8.71, 22.46], [-1.29, 4.38, 23.15], [0.95, 6.17, 23.55], [-0.93, 10.26, 46.48], [-2.4, 5.43, 46.79], [-3.13, 7.5, 44.94], [-1.29, 12.39, 44.68], [-0.95, 10.29, 42.46], [-2.43, 5.41, 42.55], [-3.06, 7.51, 40.54], [-1.35, 12.39, 40.54], [-0.77, 10.29, 38.47], [-2.49, 5.42, 38.47], [-3.06, 7.51, 36.4], [-1.35, 12.39, 36.4], [-0.77, 10.29, 34.34], [-2.49, 5.42, 34.34], [-3.06, 7.51, 32.27], [-1.35, 12.39, 32.27], [-0.58, 10.15, 30.3], [-2.52, 5.39, 30.31], [-2.92, 7.53, 28.1], [-1.39, 12.34, 28.16], [-0.49, 10.36, 26.45], [-2.46, 5.45, 26.31], [-6.65, 8.87, 46.48], [-3.54, 9.61, 46.79], [-4.27, 11.69, 44.94], [-7.0, 11.0, 44.68], [-6.66, 8.9, 42.46], [-3.58, 9.6, 42.55], [-4.2, 11.69, 40.54], [-7.06, 10.99, 40.54], [-6.49, 8.9, 38.47], [-3.63, 9.6, 38.47], [-4.2, 11.69, 36.4], [-7.06, 10.99, 36.4], [-6.49, 8.9, 34.34], [-3.63, 9.6, 34.34], [-4.2, 11.69, 32.27], [-7.06, 10.99, 32.27], [-6.34, 8.92, 30.39], [-3.68, 9.64, 30.27], [-4.12, 11.5, 27.94], [-7.08, 10.8, 27.76], [-6.28, 8.67, 26.23], [-3.58, 9.45, 26.14], [1.35, 1.9, 46.48], [-4.69, 13.79, 46.79], [3.73, 4.72, 44.94], [1.0, 4.03, 44.68], [1.34, 1.92, 42.46], [-4.72, 13.78, 42.55], [3.79, 4.72, 40.54], [0.94, 4.02, 40.54], [1.51, 1.93, 38.47], [-4.77, 13.78, 38.47], [3.79, 4.72, 36.4], [0.94, 4.02, 36.4], [1.51, 1.93, 34.34], [-4.77, 13.78, 34.34], [3.79, 4.72, 32.27], [0.94, 4.02, 32.27], [1.56, 2.13, 30.12], [-4.84, 13.82, 30.16], [-5.22, 15.51, 27.87], [0.9, 4.1, 28.07], [-7.5, 12.78, 25.68], [-4.78, 13.54, 25.93], [0.21, 6.08, 46.48], [3.31, 6.82, 46.79], [-1.98, 3.32, 44.94], [-0.14, 8.21, 44.68], [0.2, 6.11, 42.46], [3.28, 6.81, 42.55], [-1.92, 3.32, 40.54], [-0.2, 8.2, 40.54], [0.37, 6.11, 38.47], [3.22, 6.81, 38.47], [-1.92, 3.32, 36.4], [-0.2, 8.2, 36.4], [0.37, 6.11, 34.34], [3.22, 6.81, 34.34], [-1.92, 3.32, 32.27], [-0.2, 8.2, 32.27], [0.57, 5.99, 30.14], [3.18, 6.78, 30.28], [-1.78, 3.38, 28.06], [-0.23, 8.27, 28.18], [0.76, 6.4, 25.47], [3.23, 7.14, 25.88]], "relaxed_positions_A": [[-1.1, 7.85, 6.97], [-3.31, 9.37, 7.26], [-1.1, 10.73, 7.76], [-0.8, 6.7, 8.03], [-3.73, 6.75, 8.41], [-1.44, 7.09, 9.54], [-3.07, 7.23, 9.86], [-3.36, 8.8, 10.05], [-1.02, 10.11, 10.71], [-3.41, 6.24, 11.06], [-1.16, 9.01, 13.09], [-3.52, 7.33, 13.42], [-1.17, 6.02, 14.01], [-1.47, 10.05, 14.27], [-3.09, 9.93, 14.64], [-0.81, 9.58, 15.73], [-3.76, 9.47, 16.1], [-3.46, 7.92, 16.36], [-1.23, 6.61, 16.95], [-3.44, 10.51, 17.27], [-1.0, 7.67, 19.33], [-3.3, 9.38, 19.6], [-1.12, 10.76, 20.07], [-0.79, 6.56, 20.46], [-3.7, 6.79, 20.65], [-1.47, 6.98, 21.91], [-3.11, 7.16, 22.18], [-3.34, 8.73, 22.38], [-1.15, 10.15, 23.11], [-3.53, 6.04, 23.21], [-5.67, 7.85, 6.97], [-3.31, 14.95, 7.26], [-5.67, 10.73, 7.76], [-5.37, 6.7, 8.03], [-3.73, 12.33, 8.41], [-1.44, 12.67, 9.54], [-3.07, 12.81, 9.86], [-3.36, 14.38, 10.05], [-5.59, 10.11, 10.71], [-3.41, 11.82, 11.06], [-5.73, 9.01, 13.09], [-3.52, 12.91, 13.42], [-1.17, 11.6, 14.01], [-6.04, 10.05, 14.27], [-7.66, 9.93, 14.64], [-5.38, 9.58, 15.73], [-3.76, 15.05, 16.1], [-3.46, 13.49, 16.36], [-1.23, 12.19, 16.95], [-8.01, 10.51, 17.27], [-5.67, 7.8, 19.22], [-3.24, 15.05, 19.66], [-5.59, 10.72, 20.4], [-5.34, 6.72, 20.36], [-3.74, 12.57, 20.72], [-1.41, 12.78, 21.81], [-3.03, 12.89, 22.22], [-3.29, 14.45, 22.51], [-5.41, 10.07, 23.14], [-3.35, 11.71, 23.23], [-5.67, 13.42, 6.97], [1.26, 3.79, 7.26], [3.47, 5.15, 7.76], [-5.37, 12.28, 8.03], [0.84, 1.17, 8.41], [-6.01, 12.67, 9.54], [-7.64, 12.81, 9.86], [1.21, 3.23, 10.05], [3.54, 4.53, 10.71], [-7.98, 11.82, 11.06], [-5.73, 14.58, 13.09], [1.05, 1.76, 13.42], [-5.74, 11.6, 14.01], [3.1, 4.47, 14.27], [1.48, 4.36, 14.64], [-5.38, 15.16, 15.73], [0.81, 3.89, 16.1], [1.11, 2.34, 16.36], [-5.8, 12.19, 16.95], [1.13, 4.94, 17.27], [-5.86, 13.21, 19.31], [1.23, 3.78, 19.67], [3.49, 5.0, 20.44], [-5.36, 12.3, 20.52], [0.8, 1.02, 21.25], [-5.97, 12.81, 21.99], [-7.54, 12.88, 22.51], [1.21, 3.26, 22.69], [-5.47, 15.6, 23.22], [-7.61, 11.93, 23.85], [-1.1, 2.27, 6.97], [1.26, 9.37, 7.26], [-1.1, 5.15, 7.76], [-0.8, 1.13, 8.03], [0.84, 6.75, 8.41], [3.13, 7.09, 9.54], [1.5, 7.23, 9.86], [1.21, 8.8, 10.05], [-1.02, 4.53, 10.71], [1.16, 6.24, 11.06], [-1.16, 3.43, 13.09], [1.05, 7.33, 13.42], [3.4, 6.02, 14.01], [-1.47, 4.47, 14.27], [-3.09, 4.36, 14.64], [-0.81, 4.01, 15.73], [0.81, 9.47, 16.1], [1.11, 7.92, 16.36], [3.34, 6.61, 16.95], [-3.44, 4.94, 17.27], [-0.99, 2.0, 19.49], [1.19, 9.36, 19.62], [-1.14, 5.04, 20.12], [-0.79, 0.98, 20.7], [0.82, 6.55, 20.91], [3.02, 7.01, 22.12], [1.38, 7.17, 22.34], [1.06, 8.72, 22.44], [-1.27, 4.4, 23.16], [0.93, 6.21, 23.58], [-0.95, 10.25, 46.44], [-2.41, 5.41, 46.75], [-3.14, 7.49, 44.9], [-1.3, 12.38, 44.64], [-0.96, 10.28, 42.42], [-2.44, 5.4, 42.51], [-3.07, 7.49, 40.5], [-1.36, 12.37, 40.5], [-0.79, 10.28, 38.43], [-2.5, 5.4, 38.43], [-3.07, 7.49, 36.36], [-1.36, 12.37, 36.36], [-0.79, 10.28, 34.3], [-2.5, 5.4, 34.3], [-3.07, 7.49, 32.23], [-1.36, 12.37, 32.23], [-0.52, 10.15, 30.29], [-2.46, 5.41, 30.28], [-2.88, 7.57, 28.08], [-1.33, 12.34, 28.18], [-0.42, 10.42, 26.42], [-2.39, 5.51, 26.31], [-6.66, 8.85, 46.44], [-3.56, 9.59, 46.75], [-4.28, 11.67, 44.9], [-7.01, 10.98, 44.64], [-6.67, 8.88, 42.42], [-3.59, 9.58, 42.51], [-4.21, 11.67, 40.5], [-7.07, 10.98, 40.5], [-6.5, 8.89, 38.43], [-3.64, 9.58, 38.43], [-4.21, 11.67, 36.36], [-7.07, 10.98, 36.36], [-6.5, 8.89, 34.3], [-3.64, 9.58, 34.3], [-4.21, 11.67, 32.23], [-7.07, 10.98, 32.23], [-6.34, 8.9, 30.37], [-3.65, 9.63, 30.25], [-4.09, 11.43, 27.91], [-7.02, 10.71, 27.69], [-6.25, 8.56, 26.18], [-3.52, 9.43, 26.09], [1.34, 1.88, 46.44], [-4.7, 13.78, 46.75], [3.72, 4.7, 44.9], [0.99, 4.01, 44.64], [1.33, 1.91, 42.42], [-4.73, 13.76, 42.51], [3.78, 4.7, 40.5], [0.93, 4.01, 40.5], [1.5, 1.92, 38.43], [-4.78, 13.77, 38.43], [3.78, 4.7, 36.36], [0.93, 4.01, 36.36], [1.5, 1.92, 34.3], [-4.78, 13.77, 34.3], [3.78, 4.7, 32.23], [0.93, 4.01, 32.23], [1.56, 2.14, 30.14], [-4.81, 13.8, 30.11], [-5.19, 15.42, 27.85], [1.0, 4.08, 28.01], [-7.52, 12.72, 25.66], [-4.74, 13.49, 25.92], [0.2, 6.06, 46.44], [3.3, 6.81, 46.75], [-1.99, 3.31, 44.9], [-0.15, 8.2, 44.64], [0.18, 6.09, 42.42], [3.27, 6.79, 42.51], [-1.93, 3.31, 40.5], [-0.22, 8.19, 40.5], [0.36, 6.1, 38.43], [3.21, 6.8, 38.43], [-1.93, 3.31, 36.36], [-0.22, 8.19, 36.36], [0.36, 6.1, 34.3], [3.21, 6.8, 34.3], [-1.93, 3.31, 32.23], [-0.22, 8.19, 32.23], [0.63, 5.97, 30.11], [3.25, 6.79, 30.2], [-1.72, 3.43, 28.06], [-0.16, 8.31, 28.08], [0.79, 6.36, 25.52], [3.24, 7.24, 25.83]], "largest_force_eV_per_A": 0.021}, "run_times": ["structure search with the learned potential PET-MAD and D3 (208 atoms): 697 s on 16 vCPUs (AMD EPYC).", "r²SCAN+rVV10 potentials and edges of a bulk crystal in our DFT code, 2 runs (2 to 20 atoms): 3 to 14 s each on 16 vCPUs (AMD EPYC).", "HSE06 band edges of a bulk crystal in our DFT code, 2 runs (2 to 20 atoms): 5 to 12 s each on 16 vCPUs (AMD EPYC).", "r²SCAN+rVV10 relaxation of a slab in our DFT code, 3 runs (88 to 208 atoms): 138 to 2,254 s each on 16 vCPUs (Intel Xeon).", "r²SCAN+rVV10 single point of a slab in our DFT code, 3 runs (88 to 208 atoms): 93 to 651 s each on 16 vCPUs (Intel Xeon)."]}